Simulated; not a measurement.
{"formula": "Sr7Al10", "space_group": "R-3m", "property": "plasma frequency and Fermi velocity", "method": {"name": "r²SCAN", "program": "The DFT code and BoltzTraP2 26.3.1", "known_error": "In our tests on 28 metals, its plasma frequencies missed the measured ones by 13% in the median and were mostly too high, most of all in the magnets Fe and FeSn, at 1.7 and 2.6 times the measured."}, "notes": ["BoltzTraP2 interpolated the bands from 438 irreducible k-points. The sums over the Fermi surface are at 300 K, without spin–orbit coupling. The plasma frequency is Drude's, unscreened. All electrons are taken to have one mean free path λ, which isn't calculated. Correlations that make electrons heavier are left out."], "values": {"plasma_frequency_eV": 2.01, "rms_fermi_velocity_1e5_m_per_s": 3.57, "resistivity_times_mean_free_path_1e-16_ohm_m2": 46.5, "lowest_plasma_frequency_eV": 1.77, "highest_plasma_frequency_eV": 2.11, "resistivity_times_mean_free_path_along_best_axis_1e-16_ohm_m2": 42.5, "resistivity_times_mean_free_path_along_worst_axis_1e-16_ohm_m2": 57.2}, "structure": {"cell": {"a": 5.84, "c": 47.694}, "sites": [["Sr", "3a", 0, 0, 0], ["Sr", "6c", 0, 0, 0.1417], ["Sr", "6c", 0, 0, 0.3711], ["Sr", "6c", 0, 0, 0.4472], ["Al", "6c", 0, 0, 0.2128], ["Al", "6c", 0, 0, 0.3013], ["Al", "18h", 0.1615, 0.8385, 0.9242]], "relaxed_in": "r²SCAN", "starting_structure": "a guess, made by putting other elements into another crystal's structure, and relaxing or resizing it with learned potentials"}, "ground_state": {"method": "r²SCAN", "program": "dft", "energy_above_hull_meV_per_atom": 0, "magnetic_order": "none"}, "notes_on_the_results": {"notes": ["The plasma frequency is 2.11 eV in the ab plane and 1.77 along c, with a root mean square of 2.01. On their own k-mesh, these sums have 0.33 states per eV and atom at the Fermi level.", "The resistivity times λ is 42.5 × 10⁻¹⁶ Ω m² in the ab plane and 57.2 along c, with a harmonic mean of 46.5."]}, "run_times": {"this_property": ["r²SCAN single point with band energies, 7 runs (17 atoms, 98 k-points): from 7 s (bands at 21 k-points) to 28 s (bands at 320 k-points) on 16 vCPUs (AMD EPYC), summing to 2.4 min.", "BoltzTraP2, band interpolation and Boltzmann transport, 4 runs (17 atoms): from 3 s (7 bands, 21 irreducible k-points) to 4 s (8 bands, 438 irreducible k-points) on 4 vCPUs (AMD EPYC), summing to 14 s.", "Together these used 39 vCPU-minutes."]}}